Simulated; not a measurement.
{"subject": "a clean grain boundary", "material": "IrAl (CsCl type)", "boundary": "Σ39 (752)[-111] symmetric tilt boundary", "method": "Plane-wave PAW DFT in our DFT code, at 0 K, without vibrations or spin–orbit coupling. The cell is a periodic bicrystal of 148 atoms, with two equivalent boundaries about 13 Å apart. r²SCAN relaxed its atoms (to 0.01 eV/Å, from a shaken start in place of the program's test for saddles) and its third vector, with the other two held at r²SCAN's bulk lattice. The boundary's energy is the bicrystal's excess over the perfect crystal, on the same k-points in the plane. The work of separation is the energy to part one boundary into two faces in the same repeat, so it has no plastic work and no larger reconstruction. The faces are as the cut leaves them, and may keep part of the boundary. r²SCAN relaxed the faces on a coarser mesh, and their energy is on the bicrystal's. The values in PBEsol and RPBE are single points on r²SCAN's structures, scaled evenly to each method's own bulk volume. The bicrystal's mesh has 48 k-points, a Gaussian smearing of 0.15 eV is extrapolated to none, and the smooth cutoff's middle is 570 eV in r²SCAN, 450 eV in PBEsol and 450 eV in RPBE. The search for lower electronic states was on for these energies.", "search": "Potentials only proposed the structures. 1,972 trials, many with annealing, varied the grains' slide and the boundary's number of atoms, in one coincidence cell alone, at the crystal's own composition. Most ran on the learned potential NEP89, and the learned potential PET-MAD ranked the best. The first two searches, which were independent, ended on the same energy. r²SCAN relaxed 4 candidates, and this is the lowest that ended soundly, or the simplest within 0.003 J/m² plus 0.7% of it. The cut is the weakest that the potential found among 120 flat and wavy ones, with the two weakest compared in r²SCAN.", "lab_check": "Our energies of conducting compounds' boundaries have no lab check, as we found no usable measurement.", "our_tests": "These are of samples from all our crystals. Of 62 boundaries searched again, about three times as long and from other seeds, 4 fell by 3 to 5% in energy and no other by over 1%. In 30, grains 1.7 times as thick changed the energy by 1.3% on average (at most 6.5%), and the excess volume by 0.03 Å (10% of its mean). Relaxing 13 again, with no symmetry and the program's own tolerances and test for saddles, left 12 within 0.5%, while one grain of the other transformed. On six, VASP's r²SCAN was within 3% of our DFT code's in the work of separation, and in the energy within 4%, or 0.003 J/m² for a twin of 0.02.", "doubts": ["Its work of separation is an upper bound, as a larger repeat or a further search may find a weaker cut."], "geometry": {"relation": "The upper grain is the lower one turned by 180° about the boundary's normal.", "disorientation_deg": 32.2, "lower_grain's_directions": {"x": "[-111]", "y": "[1-34]"}, "r²SCAN_lattice_constants_A": [2.994, 2.994, 2.994], "in_series": ["symmetric tilt about [-111], at 32.2° (the tilt angle, which is 0° on (110))"]}, "boundary_energy_J_m2": {"r²SCAN": 1.467, "PBEsol": 1.41, "RPBE": 1.217}, "work_of_separation_J_m2": {"r²SCAN": 3.17, "PBEsol": 3.35, "RPBE": 2.6}, "agreement": "The methods agree on the sign of the boundary's energy, and span 17% of r²SCAN's value. The methods agree on the sign of the work of separation, and span 24% of r²SCAN's value.", "r²SCAN_form": {"about": "A bond joins unlike atoms within 3.24 Å, so any between like atoms go uncounted. An atom is disturbed if its nearest shells, of twelve or more atoms, lie, as a root mean square, over a tenth of the shortest bond from their places in either grain. A hole's radius is the distance from its middle to the nearest nucleus. Counts are for one boundary.", "excess_volume_A3_per_A2": 0.42, "repeat_in_coincidence_cells": 1, "repeat's_area_A2": 79.1, "the_boundary's_plane_is": "no mirror or glide plane", "disturbed_atoms_per_nm2": 37.9, "net_bonds_missing_per_nm2": 16.4, "bonds_cut_in_separation_per_nm2": 26.5, "shortest_distances_A": {"bicrystal": {"Al–Al": 2.64, "Al–Ir": 2.41, "Ir–Ir": 2.73}, "bulk": {"Al–Al": 2.99, "Al–Ir": 2.59, "Ir–Ir": 2.99}}, "roomiest_hole's_radius_A": {"bicrystal": 2.1, "bulk": 1.67}}, "r²SCAN_sites": {"about": "The 12 most disturbed of the boundary's unlike sites, and then the bulk's.", "columns": ["element", "height_over_the_boundary_A", "in_each_repeat", "bonds", "shortest_bond_A", "mean_bond_A", "voronoi_volume_A3", "bader_charge_e"], "rows": [["Ir", 0.6, 1, 6, 2.41, 2.59, 14.8, -2.2], ["Al", 0.61, 1, 6, 2.43, 2.67, 14.7, 2.14], ["Al", -0.32, 1, 7, 2.54, 2.64, 15.1, 2.16], ["Ir", -0.31, 1, 7, 2.51, 2.58, 14.4, -2.66], ["Al", -0.37, 1, 7, 2.41, 2.5, 12.6, 2.3], ["Al", 0.01, 1, 7, 2.62, 2.74, 16.8, 2.09], ["Ir", -0.37, 1, 7, 2.41, 2.52, 12.9, -2.68], ["Ir", 0.4, 1, 7, 2.51, 2.61, 15.4, -2.5], ["Al", -1.56, 1, 7, 2.54, 2.68, 15.1, 2.13], ["Al", 1.38, 1, 7, 2.51, 2.6, 14.3, 2.24], ["Ir", 1.52, 1, 7, 2.5, 2.57, 14.3, -2.52], ["Al", -1.56, 1, 7, 2.41, 2.55, 13.2, 2.27], ["Ir", "bulk", null, 8, 2.59, 2.59, 13.4, -2.33], ["Al", "bulk", null, 8, 2.59, 2.59, 13.4, 2.33]]}, "r²SCAN_other_forms": [{"repeat_in_coincidence_cells": 1, "boundary_energy_J_m2": 1.49, "excess_volume_A3_per_A2": 0.4}, {"repeat_in_coincidence_cells": 1, "boundary_energy_J_m2": 1.507, "excess_volume_A3_per_A2": 0.45}], "r²SCAN_structure": {"about": "The relaxed bicrystal, in Cartesian Å. One boundary lies at z = 12.96, and the other at about 0.", "cell": [[5.185, 0.0, 0.0], [0.0, 15.264, 0.0], [0.0, 0.0, 25.919]], "atoms": ["Al 3.53 10.73 0.01", "Ir 0.94 10.84 0.40", "Ir 2.67 4.32 0.60", "Al 0.09 4.45 0.61", "Al 5.12 12.99 1.18", "Ir 2.57 13.04 1.22", "Al 3.50 6.56 1.38", "Ir 0.90 6.64 1.52", "Al 1.81 0.38 1.68", "Ir 4.37 0.29 1.76", "Al 0.06 9.01 1.97", "Ir 2.68 9.00 2.05", "Al 3.50 2.67 2.24", "Ir 0.88 2.71 2.41", "Al 1.73 11.28 2.76", "Ir 4.33 11.30 2.80", "Al 5.13 4.96 3.20", "Ir 2.53 4.96 3.25", "Al 3.48 13.74 3.43", "Ir 0.88 13.74 3.46", "Al 1.74 7.29 3.79", "Ir 4.33 7.29 3.83", "Al 0.05 0.87 4.07", "Ir 2.63 0.85 4.09", "Al 3.45 9.59 4.45", "Ir 0.87 9.59 4.47", "Al 1.73 3.18 4.81", "Ir 4.32 3.17 4.81", "Al 5.18 11.95 5.11", "Ir 2.59 11.95 5.13", "Al 3.45 5.53 5.53", "Ir 0.84 5.53 5.57", "Al 1.73 14.33 5.76", "Ir 4.32 14.32 5.78", "Ir 2.59 7.86 6.20", "Al 5.17 7.85 6.22", "Ir 0.87 1.42 6.47", "Al 3.46 1.43 6.48", "Ir 4.31 10.20 6.81", "Al 1.71 10.18 6.83", "Ir 2.60 3.76 7.18", "Al 5.18 3.77 7.22", "Ir 0.85 12.54 7.46", "Al 3.44 12.54 7.49", "Ir 4.29 6.10 7.92", "Al 1.71 6.10 7.93", "Ir 2.57 14.91 8.09", "Al 5.15 14.92 8.10", "Ir 0.83 8.45 8.55", "Al 3.44 8.43 8.66", "Ir 4.30 2.01 8.85", "Al 1.72 2.03 8.91", "Ir 2.57 10.75 9.15", "Al 5.15 10.74 9.20", "Ir 0.84 4.34 9.55", "Al 3.43 4.40 9.71", "Ir 4.29 13.16 9.78", "Al 1.71 13.17 9.82", "Ir 2.54 6.72 10.27", "Al 5.14 6.60 10.34", "Ir 0.79 0.20 10.38", "Al 3.35 0.18 10.43", "Ir 4.35 8.98 11.00", "Ir 2.57 2.63 11.28", "Al 1.77 9.09 11.38", "Al 5.15 2.83 11.40", "Al 3.48 11.40 11.40", "Ir 0.82 11.47 11.41", "Ir 2.45 13.63 12.21", "Al 1.65 0.67 12.59", "Ir 4.28 0.70 12.59", "Al 3.45 6.91 12.64", "Ir 0.83 7.05 12.65", "Al 5.03 13.50 12.68", "Al 1.65 4.54 12.97", "Ir 4.24 4.43 13.36", "Ir 2.52 10.94 13.56", "Al 5.09 10.81 13.56", "Al 0.07 2.27 14.14", "Ir 2.62 2.23 14.18", "Al 1.68 8.70 14.34", "Ir 4.29 8.63 14.48", "Al 3.37 14.89 14.64", "Ir 0.81 14.98 14.72", "Al 5.12 6.25 14.93", "Ir 2.51 6.27 15.01", "Al 1.68 12.60 15.20", "Ir 4.30 12.56 15.37", "Al 3.46 3.98 15.72", "Ir 0.86 3.96 15.76", "Al 0.05 10.31 16.16", "Ir 2.65 10.30 16.21", "Al 1.71 1.53 16.39", "Ir 4.30 1.52 16.42", "Al 3.44 7.98 16.75", "Ir 0.86 7.98 16.79", "Al 5.14 14.39 17.03", "Ir 2.55 14.42 17.05", "Al 1.74 5.68 17.41", "Ir 4.31 5.68 17.42", "Al 3.46 12.09 17.76", "Ir 0.86 12.09 17.77", "Al 0.00 3.31 18.06", "Ir 2.60 3.31 18.09", "Al 1.73 9.74 18.49", "Ir 4.34 9.73 18.53", "Al 3.45 0.93 18.72", "Ir 0.86 0.94 18.74", "Ir 2.60 7.41 19.16", "Al 0.01 7.41 19.18", "Ir 4.32 13.84 19.43", "Al 1.72 13.84 19.44", "Ir 0.88 5.07 19.77", "Al 3.48 5.08 19.79", "Ir 2.58 11.51 20.14", "Al 0.00 11.50 20.18", "Ir 4.33 2.72 20.42", "Al 1.74 2.73 20.45", "Ir 0.89 9.16 20.87", "Al 3.47 9.16 20.89", "Ir 2.62 0.35 21.05", "Al 0.04 0.35 21.06", "Ir 4.35 6.81 21.51", "Al 1.75 6.84 21.62", "Ir 0.89 13.25 21.81", "Al 3.47 13.24 21.87", "Ir 2.61 4.51 22.11", "Al 0.03 4.53 22.16", "Ir 4.35 10.93 22.50", "Al 1.75 10.86 22.67", "Ir 0.90 2.11 22.74", "Al 3.48 2.09 22.78", "Ir 2.64 8.54 23.23", "Al 0.04 8.67 23.30", "Ir 4.39 15.06 23.34", "Al 1.83 15.09 23.39", "Ir 0.83 6.29 23.96", "Ir 2.61 12.64 24.24", "Al 3.41 6.18 24.34", "Al 0.03 12.43 24.36", "Al 1.70 3.86 24.36", "Ir 4.37 3.79 24.37", "Ir 2.73 1.63 25.17", "Al 3.54 14.60 25.54", "Ir 0.90 14.57 25.55", "Al 1.74 8.36 25.60", "Ir 4.35 8.21 25.61", "Al 0.15 1.76 25.64"]}, "run_times": ["search for the boundary's low forms, on the learned potential NEP89 (in LAMMPS) and the learned potential PET-MAD, 2 runs: 1,473 to 1,498 s each on 16 vCPUs (AMD EPYC).", "r²SCAN relaxation of the bulk, in our DFT code (2 atoms): 16 s on 16 vCPUs (AMD EPYC).", "r²SCAN relaxation of one form of the boundary, with single points of it and of the perfect crystal, in our DFT code, 4 runs (140 to 152 atoms): 288 to 691 s each on 32 vCPUs (AMD EPYC, Intel Xeon).", "r²SCAN single points of the bicrystal and the perfect crystal, in our DFT code, 3 runs (148 to 152 atoms): 734 to 1,120 s each on 32 vCPUs (AMD EPYC, Intel Xeon).", "search for the weakest cut, on the learned potential PET-MAD (148 atoms): 131 s on 16 vCPUs (AMD EPYC).", "r²SCAN relaxation and single point of the cleaved cell, in our DFT code, 2 runs (148 atoms): 1,029 to 1,425 s each on 32 vCPUs (AMD EPYC, Intel Xeon).", "PBEsol relaxation of the bulk, in our DFT code (2 atoms): 14 s on 16 vCPUs (AMD EPYC).", "PBEsol single points of the bicrystal and the perfect crystal, in our DFT code (148 atoms): 808 s on 32 vCPUs (Intel Xeon).", "PBEsol single point of the cleaved cell, in our DFT code (148 atoms): 441 s on 32 vCPUs (Intel Xeon).", "RPBE relaxation of the bulk, in our DFT code (2 atoms): 12 s on 16 vCPUs (AMD EPYC).", "RPBE single points of the bicrystal and the perfect crystal, in our DFT code (148 atoms): 277 s on 32 vCPUs (AMD EPYC).", "RPBE single point of the cleaved cell, in our DFT code (148 atoms): 316 s on 32 vCPUs (AMD EPYC)."]}